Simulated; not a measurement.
{"formula": "La2AgAl7", "space_group": "P4mm", "property": "plasma frequency and Fermi velocity", "method": {"name": "r²SCAN", "program": "The DFT code and BoltzTraP2 26.3.1", "known_error": "In our tests on 28 metals, its plasma frequencies missed the measured ones by 13% in the median and were mostly too high, most of all in the magnets Fe and FeSn, at 1.7 and 2.6 times the measured."}, "notes": ["BoltzTraP2 interpolated the bands from 4301 irreducible k-points. The sums over the Fermi surface are at 300 K, without spin–orbit coupling. The plasma frequency is Drude's, unscreened. All electrons are taken to have one mean free path λ, which isn't calculated. Correlations that make electrons heavier are left out."], "structure": {"cell": {"a": 4.36, "c": 11.12}, "sites": [["La", "1a", 0, 0, 0], ["La", "1b", 0.5, 0.5, 0.4911], ["Ag", "1a", 0, 0, 0.619], ["Al", "1a", 0, 0, 0.3905], ["Al", "1b", 0.5, 0.5, 0.1156], ["Al", "1b", 0.5, 0.5, 0.886], ["Al", "2c", 0.5, 0, 0.2506], ["Al", "2c", 0.5, 0, 0.7475]], "relaxed_in": "r²SCAN", "starting_structure": "a guess, made by putting other elements into another crystal's structure, and relaxing or resizing it with learned potentials"}, "values": {"plasma_frequency_eV": 2.41, "rms_fermi_velocity_1e5_m_per_s": 4.51, "resistivity_times_mean_free_path_1e-16_ohm_m2": 41.5, "lowest_plasma_frequency_eV": 1.95, "highest_plasma_frequency_eV": 2.61, "resistivity_times_mean_free_path_along_best_axis_1e-16_ohm_m2": 36.3, "resistivity_times_mean_free_path_along_worst_axis_1e-16_ohm_m2": 58.2}, "ground_state": {"method": "r²SCAN", "program": "dft", "energy_above_hull_meV_per_atom": 0, "magnetic_order": "none"}, "notes_on_the_results": {"notes": ["The plasma frequency is 2.61 eV in the ab plane and 1.95 along c, with a root mean square of 2.41. On their own k-mesh, these sums have 0.23 states per eV and atom at the Fermi level.", "The resistivity times λ is 36.3 × 10⁻¹⁶ Ω m² in the ab plane and 58.2 along c, with a harmonic mean of 41.5."]}, "run_times": {"this_property": ["r²SCAN single point with band energies (10 atoms, 200 k-points, bands at 50 k-points): 19 s on 4 vCPUs (AMD EPYC).", "r²SCAN single point with band energies, 12 runs (10 atoms, 200 k-points): from 13 s (bands at 105 k-points) to 63 s (bands at 1,632 k-points) on 16 vCPUs (AMD EPYC), summing to 6.5 min.", "BoltzTraP2, band interpolation and Boltzmann transport, 5 runs (10 atoms): from 3 s (5 bands, 50 irreducible k-points) to 21 s (6 bands, 1,632 irreducible k-points) on 4 vCPUs (AMD EPYC), summing to 38 s.", "BoltzTraP2, band interpolation and Boltzmann transport (10 atoms, 6 bands, 4,301 irreducible k-points): 1.7 min on 32 vCPUs (AMD EPYC).", "Together these used 2.7 vCPU-hours."]}}